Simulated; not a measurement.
{"material": "amorphous Si₅₆Y₄₄ oxynitride with 27% N", "family": "silicate, aluminate and oxynitride glasses", "design": {"Al": 0, "Mg": 0, "Sr": 0, "La": 0, "Y": 44, "Sc": 0, "Ta": 0, "Ti": 0, "nitrogen": 27}, "nominal_atomic_percent": {"Si": 21.8, "Y": 17.13, "O": 44.58, "N": 16.49}, "method": "One small cell of this glass, which a learned potential quenched from the melt. r²SCAN in the DFT code relaxed the atoms without spin, in a cell whose volume the potential had set, and HSE06 was run on the result. A gap lies between a cell's highest filled and lowest empty levels at Γ, so tail and defect states count. The formation energy is from the elements' crystals and O₂ and N₂ molecules, with no correction. The quench is many orders of magnitude faster than any real melt's, and the glass has no hydrogen or pores, so a deposited film may be denser or lighter. This composition may crystallise, unmix or lose nitrogen when it is really melted.", "check_against_measurements": "None of these values has been checked against measurements.", "atoms_in_the_cell": {"N": 13, "O": 36, "Si": 18, "Y": 13}, "shows_crystalline_order": false, "formation_energy_ev_per_atom": -2.751, "r2scan_gap_ev": 3.779, "hse06_gap_ev": 4.646, "relaxation": {"converged": true, "steps": 9, "energy_change_ev": -0.157, "largest_force_left_ev_per_angstrom": 0.057}, "structure_from_the_learned_potential": {"cubic_cell_side_angstrom": 10.143, "positions_angstrom": {"N": [[9.487, 8.355, 9.462], [4.896, 9.437, 10.111], [2.733, 0.382, 8.769], [5.033, 4.259, 0.555], [8.685, 0.647, 8.776], [9.823, 1.348, 6.168], [5.286, 4.176, 6.021], [7.983, 3.307, 5.202], [3.357, 1.306, 6.068], [6.923, 3.839, 2.074], [7.307, 9.658, 0.836], [2.862, 5.063, 4.925], [6.535, 2.058, 9.686]], "O": [[8.037, 5.94, 9.256], [6.563, 2.031, 7.103], [0.077, 0.071, 3.739], [0.952, 5.764, 0.323], [7.115, 6.377, 1.864], [6.413, 8.329, 3.367], [0.377, 5.138, 3.69], [8.499, 1.623, 2.592], [2.228, 8.976, 6.708], [10.017, 0.025, 1.07], [4.475, 9.935, 3.94], [8.569, 3.204, 7.932], [5.474, 1.465, 1.592], [4.757, 6.655, 1.262], [9.181, 7.727, 2.803], [4.737, 9.177, 7.073], [7.745, 10.027, 5.004], [4.907, 6.203, 8.578], [5.108, 5.384, 3.389], [7.347, 7.92, 7.779], [3.161, 2.055, 3.438], [3.787, 2.996, 8.537], [2.79, 7.82, 9.308], [0.753, 2.3, 2.375], [2.287, 5.293, 7.989], [1.264, 2.686, 8.681], [0.281, 4.031, 6.363], [2.176, 6.85, 2.933], [5.611, 1.929, 4.56], [2.571, 9.095, 1.325], [7.791, 6.629, 4.645], [9.729, 6.549, 7.392], [9.805, 8.827, 5.918], [2.481, 4.286, 2.248], [4.761, 6.876, 5.435], [2.774, 2.127, 0.739]], "Si": [[2.361, 2.654, 2.191], [5.802, 5.229, 1.878], [9.368, 0.07, 5.174], [3.238, 9.261, 9.965], [8.68, 7.219, 8.451], [4.576, 5.295, 4.929], [7.656, 7.28, 3.123], [9.227, 2.92, 6.309], [8.748, 9.77, 10.111], [6.012, 0.48, 0.291], [3.389, 10.098, 7.087], [6.393, 2.916, 5.662], [2.653, 2.061, 9.248], [7.655, 1.868, 8.386], [4.059, 1.244, 4.551], [9.941, 0.948, 2.412], [6.031, 2.951, 0.986], [2.001, 5.314, 3.487]], "Y": [[6.213, 7.492, 9.888], [9.876, 6.719, 5.225], [4.046, 8.064, 2.821], [6.405, 8.338, 5.865], [8.772, 3.759, 3.165], [0.137, 4.74, 8.681], [3.153, 5.594, 10.132], [0.436, 9.96, 7.758], [2.497, 3.499, 6.607], [3.323, 7.081, 7.219], [0.659, 7.715, 1.253], [6.722, 0.382, 3.146], [5.65, 4.161, 8.368]]}}, "structure_relaxed_by_dft": {"cubic_cell_side_angstrom": 10.143, "positions_angstrom": {"N": [[9.517, 8.363, 9.46], [4.906, 9.422, 10.115], [2.754, 0.356, 8.779], [5.082, 4.285, 0.568], [8.645, 0.619, 8.708], [9.854, 1.378, 6.097], [5.25, 4.184, 6.018], [7.963, 3.316, 5.22], [3.324, 1.293, 6.082], [6.857, 3.798, 2.212], [7.326, 9.677, 0.826], [2.844, 5.114, 4.949], [6.556, 2.079, 9.706]], "O": [[8.086, 5.972, 9.256], [6.518, 2.071, 7.122], [0.084, 0.03, 3.694], [0.949, 5.739, 0.319], [7.144, 6.312, 1.868], [6.401, 8.314, 3.318], [0.367, 5.172, 3.713], [8.505, 1.616, 2.604], [2.247, 8.95, 6.74], [10.017, 0.082, 1.016], [4.502, 9.911, 3.984], [8.579, 3.19, 7.921], [5.454, 1.452, 1.583], [4.78, 6.68, 1.264], [9.168, 7.714, 2.769], [4.753, 9.182, 7.104], [7.775, 10.021, 4.958], [4.905, 6.192, 8.584], [5.061, 5.433, 3.39], [7.384, 7.924, 7.747], [3.189, 2.021, 3.438], [3.764, 2.975, 8.532], [2.79, 7.791, 9.352], [0.764, 2.275, 2.401], [2.274, 5.255, 8.024], [1.243, 2.585, 8.626], [0.269, 4.05, 6.366], [2.197, 6.833, 2.871], [5.611, 1.907, 4.585], [2.571, 9.126, 1.326], [7.783, 6.645, 4.628], [9.769, 6.562, 7.391], [9.842, 8.86, 5.918], [2.46, 4.27, 2.296], [4.768, 6.888, 5.471], [2.757, 2.178, 0.727]], "Si": [[2.359, 2.644, 2.216], [5.799, 5.227, 1.91], [9.39, 0.072, 5.136], [3.244, 9.245, 9.964], [8.709, 7.244, 8.433], [4.566, 5.329, 4.942], [7.652, 7.271, 3.098], [9.226, 2.933, 6.305], [8.749, 9.778, 10.071], [6.016, 0.479, 0.287], [3.398, 10.081, 7.092], [6.367, 2.93, 5.665], [2.641, 2.035, 9.24], [7.642, 1.876, 8.375], [4.061, 1.216, 4.581], [9.942, 0.936, 2.394], [6.038, 2.945, 1.026], [1.982, 5.332, 3.502]], "Y": [[6.219, 7.488, 9.884], [9.848, 6.744, 5.225], [4.041, 8.075, 2.79], [6.394, 8.38, 5.871], [8.766, 3.743, 3.189], [0.136, 4.752, 8.676], [3.162, 5.577, 0.009], [0.465, 10.077, 7.737], [2.474, 3.493, 6.601], [3.307, 7.063, 7.243], [0.655, 7.702, 1.205], [6.715, 0.374, 3.133], [5.617, 4.138, 8.389]]}}, "run_times": ["a learned potential's quench at 7 K/ps in LAMMPS, 4 melts to a run, 4 runs (398 to 401 atoms): 3,774 to 4,064 s each on 4 vCPUs (AMD EPYC).", "a learned potential's quench of 6 small cells in LAMMPS (77 atoms): 192 s on 4 vCPUs (AMD EPYC).", "r²SCAN relaxation, 6 runs (77 to 82 atoms): 32 to 206 s each on 16 vCPUs (Intel Xeon).", "r²SCAN single point, 6 runs (77 to 82 atoms): 10 to 16 s each on 16 vCPUs (Intel Xeon).", "HSE06 single point, 6 runs (77 to 82 atoms): 18 to 51 s each on 16 vCPUs (Intel Xeon)."]}